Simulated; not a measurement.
{"formula": "KLuP2S6", "space_group": "P-1", "property": "effective masses", "method": {"name": "r²SCAN without spin–orbit coupling or phonons, as the bare bands' conductivity masses, averaged over each edge's carriers at 300 K", "program": "The DFT code and BoltzTraP2 26.3.1", "known_error": "In our tests against HSE06 with spin–orbit coupling, r²SCAN's mean masses were 8% off for the electrons of 12 semiconductors and 13% off for the holes of nine, which were mostly too light."}, "notes": ["A carrier's mass is the harmonic mean over directions.", "The distance to the next band is the least at one k-point, among the states within 0.1 eV of the edge.", "Coordinates of k are in the reciprocal axes of the conventional cell.", "The remaining notes are on the crystal's structure and ground state.", "The gap in r²SCAN is typically 20 to 30% too narrow, by our tests."], "caution": "Some of these results are doubtful; see the notes after them.", "structure": {"cell": {"a": 6.989, "b": 7.197, "c": 9.535, "alpha": 86.08, "beta": 86.54, "gamma": 89.1}, "sites": [["K", "2i", 0.0141, 0.0963, 0.248], ["Lu", "2i", 0.4499, 0.6128, 0.2267], ["P", "2i", 0.158, 0.5211, 0.5166], ["P", "2i", 0.4446, 0.8904, 0.9367], ["S", "2i", 0.1778, 0.4882, 0.7287], ["S", "2i", 0.2047, 0.7897, 0.0447], ["S", "2i", 0.2267, 0.7765, 0.43], ["S", "2i", 0.3143, 0.332, 0.4103], ["S", "2i", 0.352, 0.3169, 0.0456], ["S", "2i", 0.4189, 0.0181, 0.7456]], "relaxed_in": "r²SCAN", "starting_structure": "a guess, made by putting other elements into another crystal's structure, and relaxing or resizing it with learned potentials"}, "values": {"electron_mass_mₑ": 1.6, "electron_masses_by_direction_mₑ": {"at 17° from [01−1]": 0.85, "at 5° from [011]": 1.8, "at 5° from the normal to the bc plane": 8.1}, "electron_density_of_states_mass_mₑ": 2.4, "effective_density_of_conduction_states_at_300_K_per_cm3": 9.1e+19, "conduction_bottom_at": "zone-boundary point k = (0.5, 0, 0.5)", "distance_to_the_next_conduction_band_eV": 0.32, "hole_mass_mₑ": 2.0, "hole_masses_by_direction_mₑ": {"at 2° from the normal to the ab plane": 1.3, "at 12° from a": 1.6, "at 13° from b": 9.3}, "hole_density_of_states_mass_mₑ": 3.7, "effective_density_of_valence_states_at_300_K_per_cm3": 1.8e+20, "valence_top_at": "zone-boundary point k = (0, 0.5, 0.5)", "distance_to_the_next_valence_band_eV": 0.11}, "ground_state": {"method": "r²SCAN", "program": "dft", "energy_above_hull_meV_per_atom": 0, "magnetic_order": "none"}, "notes_on_the_results": {"notes": ["HSE06 puts the valence top at zone-boundary point k = (0.5, 0.5, 0), so the holes' masses may differ from these."]}, "run_times": {"this_property": ["r²SCAN single point with band energies, 5 runs (20 atoms, 24 k-points): from 15 s (bands at 263 k-points) to 51 s (bands at 296 k-points) on 16 vCPUs, summing to 2.2 min.", "BoltzTraP2, band interpolation and Boltzmann transport (20 atoms, 7 bands, 584 irreducible k-points): 6 s on 4 vCPUs (AMD EPYC).", "Together these used 36 vCPU-minutes."]}}